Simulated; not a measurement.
{"series": "Bi clusters on Ti(0001)", "what_changes": "the number of atoms", "about": "These values are gathered from the members' own records, and the series may have further members that aren't given here. A pair of members is compared in the methods that have both. The methods disagree on it if two put it in opposite orders, each by more than any stated margin, and it's otherwise too close to tell if one is within that margin. Signs are counted likewise. A percentage is null where the mean size is within the margin. Agreement between methods doesn't show that they're right.", "quantities": [{"quantity": "binding of the last atom, against a lone adatom, in eV", "methods_and_checks": ["Slab DFT in our DFT code, on the lowest flat and heaped clusters that a search with learned potentials and DFT found. Each semilocal method relaxed those, and any hybrid's or VASP's values are single points. A positive binding is a gain. One that breaks or much stretches a bond of the slab counts as reacted, and is used only where no other was found, or where most clusters react. A cluster is heaped if an atom sits on top of others, or stands over 1.2 Å above one and clearly further from the slab, so an upright one counts. Any other is called flat, and can be tilted, puckered or even three-dimensional. Either may be a saddle. This method missed our own marks against measurements. In r²SCAN+rVV10, dimers' binding on metals had a median error of 47% (0.09 eV; always guessing the measured median gives 34%), too strong in 6 of 14, with the right sign in 10 of 11 changes over 0.1 eV. Lone atoms' binding, nearly all on metals, had a median error of 26% (0.53 eV; always guessing the measured median gives 15%), too strong in 21 of 26, with the right sign in 48 of 62 changes over 0.1 eV. Whether the flat cluster of six is the lower gave the observed wetting in 50 of 59 pairs, and wrongly said 'wets' in 9 and 'does not wet' in 0, while guessing that metals alone are wetted gets 50. No nitride, silica or passivated face was among these. The search can miss a form's lowest cluster, and the slab, its mesh or a sheet's cell can be too small. A search of twice the effort from another seed, on 25 random pairs whose surface mostly stays intact, ended over 0.1 eV lower for 8 of 129 structures and as much higher for 1 (by at most 1.2 eV, or 11% of that one's binding against free atoms). It found 6 forms that the first hadn't, and missed 3. With a denser mesh (and a metal one layer thicker) or a wider sheet, the binding per atom of 12 clusters of four against free atoms moved by at most 0.09 eV (2%). Heaped less flat moved by at most 0.11 eV (10% of its mean size), but for one case whose new search missed the lowest heap, by 2.0 eV."], "members": [{"member": "2 atoms", "note": "Its own record lists doubts.", "PBEsol": 0.1, "RPBE": 0.04}, {"member": "3 atoms", "note": "Its own record lists doubts.", "PBEsol": 0.14, "RPBE": 0.06}, {"member": "4 atoms", "note": "Its own record lists doubts.", "PBEsol": -0.04, "RPBE": -0.1}, {"member": "5 atoms", "note": "Its own record lists doubts.", "PBEsol": 0.01, "r²SCAN+rVV10": -0.1, "RPBE": -0.11}, {"member": "6 atoms", "note": "Its own record lists doubts.", "PBEsol": -0.09, "r²SCAN+rVV10": -0.26, "RPBE": -0.07}], "agreement": {"margin": 0.05, "all methods": {"on_each_member's_sign": {"agree": 2, "disagree": 0, "too_close_to_tell": 3}, "on_each_pair's_order": {"agree": 6, "disagree": 0, "too_close_to_tell": 4}}, "RPBE against PBEsol": {"on_each_member's_sign": {"agree": 2, "disagree": 0, "too_close_to_tell": 3}, "on_each_pair's_order": {"agree": 6, "disagree": 0, "too_close_to_tell": 4}, "mean_difference": -0.06, "mean_absolute_difference_as_percent_of_the_mean_size": 89.5, "mean_absolute_difference_in_changes_between_members_as_percent_of_their_mean_size": 50.0}, "r²SCAN+rVV10 against PBEsol": {"on_each_member's_sign": {"agree": 1, "disagree": 0, "too_close_to_tell": 1}, "on_each_pair's_order": {"agree": 1, "disagree": 0}, "mean_difference": -0.14, "mean_absolute_difference_as_percent_of_the_mean_size": null, "mean_absolute_difference_in_changes_between_members_as_percent_of_their_mean_size": 60.0}}}]}